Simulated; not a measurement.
{"material": "Imm2 Cu₂SnTe₃(010) on F-43m ZnS(110)", "family": "metals on semiconductors and insulators", "design": {"substrate": "ZnS", "film": "Cu2SnTe3", "fit": 1}, "method": "One abrupt interface between two stoichiometric slabs in vacuum, at 0 K, with the film strained to the substrate. Indices are on the axes of each space group's standard setting. Each crystal was relaxed beforehand in r²SCAN+rVV10 in VASP. The learned potential PET-MAD ranked its faces and endings, and with D3 chose the arrangement, and but for magnetic metals and some other magnets set the film's thinning and inner displacements and each slab's far face, which DFT holds as they are. r²SCAN+rVV10 in our DFT code (PAW, 480 eV, dipole correction) relaxed up to 6 Å on each side of the interface, and the same atoms of each slab alone, for up to three pairs of endings. The values are those of the pair with the highest work of separation less the cost of its two cuts, which is the potential's less what the bare slabs gain in DFT. Band edges are those of the unstrained bulk crystals in HSE06, plus any spin–orbit shift from r²SCAN in VASP, lined up by the atoms' potentials in each slab's middle, and followed to the interface along any field there.", "check_against_measurements": {"summary": "The barriers were compared with published measurements on 249 pairs, whatever face was measured and with a pair's two barriers related by its measured gap, and were 0.45 eV off for electrons and 0.53 for holes (root mean square), with the largest misses on wide gaps. Their differences between two substrates under one metal beat predicting none, though for electrons only narrowly without the gaps of over 5 eV, but those between two metals on one substrate didn't: they were 0.44 eV off against 0.38, though 70% of those measured at 0.2 eV or more had the right sign. The works were compared with those of 62 pairs, mostly from liquid drops on ceramics or glass and then raised by 28% (the median by which the solid metals' calculated surface energies exceed their liquids' measured surface tensions), and were 0.76 J/m² too high on average, most of all on nitrides, SiC and diamond, and their differences were worse than predicting none (1.04 against 0.54 J/m²). The dipole is unchecked. Where two metals' barriers were calculated to differ by 0.65 eV or more, the measured difference was typically a third of that, so a ranking of metals is the calculation's, and may not hold in real contacts. The 25 electron barriers that were calculated at 0.6 eV or less, with 1.5 eV or more for holes, were 0.5 eV too low on average. About a fifth of the library was added after this comparison: most of its magnets, ordered alloys and semimetals, every crystal of over 24 atoms, and those with Pr, Nd or a noble gas. Eleven electron barriers with those metals, seven of them Cr's, were then 0.77 eV off, or 0.43 without Cr on BN, which was 2.2 eV too low. Three more were stopped unfinished.", "properties": {"electron barrier": {"bar": "missed, with an error in a change of substrate of 0.63 eV, against a bar of 0.40 and 1.31 for predicting no change", "least_change_taken_as_resolved": "0.65 eV"}, "hole barrier": {"bar": "missed, with an error in a change of substrate of 0.80 eV, against a bar of 0.40 and 1.71 for predicting no change", "least_change_taken_as_resolved": "0.8 eV"}}, "failed": {"a barrier's change between two metals on one substrate": "an error of 0.44 eV, against a bar of 0.40 and 0.38 for predicting no change", "work of separation": "an error in a change of 1.04 J/m², against a bar of 0.45 and 0.54 for predicting no change"}}, "known_limit": "Against measurements of liquid metals on crystals with a gap, this method's works of separation did worse than predicting no change. They are those of ideal, clean faces, and can be many times the measured ones, above all on diamond, SiC and nitrides. Our DFT code often warns that a k-mesh, which is shifted off Γ, lacks the crystal's symmetry. For 107 bulk crystals with that warning, the HSE06 gaps were within 0.1 eV of VASP's. Its effect on the slabs is untested.", "warnings": ["Nothing tests how far the two crystals would react in time, or whether this interface could be grown. Other faces, endings or oxygen contents can give very different values."], "caution": "Some of these results are doubtful; see the notes after them.", "substrate": {"formula": "ZnS", "space_group": "F-43m", "lattice_lengths_A": [5.37, 5.37, 5.37], "face": "(110)", "cells_in_the_ending": 1, "outer_planes_before_relaxing": "ZnS, ZnS at 1.9 Å", "on_the_relaxed_bare_face": "each element's outermost atom lies at a depth of 0.0 Å for S and 0.6 Å for Zn", "hse06_gap_eV": 3.4, "r2scan_rvv10_gap_without_spin_orbit_coupling_eV": 2.7, "spin_orbit_coupling_included": true, "bare_ionisation_energy_eV": 6.79, "bare_electron_affinity_eV": 3.39}, "film": {"formula": "Cu2SnTe3", "space_group": "Imm2", "lattice_lengths_A": [4.349, 12.919, 6.039], "face": "(010)", "cells_in_the_ending": 1, "outer_planes_before_relaxing": "CuTe, SnTe at 2.3 Å", "on_the_relaxed_bare_face": "each element's outermost atom lies at a depth of 0.0 Å for Te, 0.7 Å for Cu and 2.3 Å for Sn", "note": "The lattice lengths are the unstrained crystal's, and the bare levels the strained film's.", "bare_work_function_eV": 4.6}, "fit": "3 cells of Cu₂SnTe₃(010) on 4 of ZnS(110), with [10-1] along [1-10], in 81.6 Å² and 116 atoms; the film is strained by +2.7% and +0.8% in the plane and −1.4% along its normal", "values": {"electron_barrier_eV": 1.49, "hole_barrier_eV": 1.91, "work_of_separation_J_per_m2": 0.19, "shortest_distance_across_A": 2.35, "interface_dipole_eV": -0.28}, "standard_errors": {}, "definitions": {"electron_barrier_eV": "The substrate's conduction edge less the Fermi level.", "hole_barrier_eV": "The Fermi level less the substrate's valence edge.", "work_of_separation_J_per_m2": "The energy to part the interface into two relaxed slabs, with the film still strained.", "shortest_distance_across_A": "The shortest distance between an atom of the substrate and one of the film.", "interface_dipole_eV": "How far joining raises the film's levels against the substrate's, from where a common vacuum level puts them."}, "search": ["the learned potential PET-MAD, with D3's dispersion, relaxed 32 placings, and has a work of separation of 0.23 J/m² for this one", "ZnS ends, before relaxing and in one cell of its face, in ZnS, ZnS at 1.9 Å", "Cu₂SnTe₃ ends, before relaxing and in one cell of its face, in CuTe, SnTe at 2.3 Å"], "other_endings": [], "bonding": "shortest distance across 2.35 Å (Cu–S, the film's atom first); contacts within 1.17 times their covalent radii and 0.7 Å of both atoms' shortest: Cu–S 2.5 per nm² at 2.35–2.36 Å, Te–Zn 2.5 per nm² at 2.75 Å", "structure": {"cell_A": [[7.595, 0.0, 0.0], [0.0, 10.741, 0.0], [0.0, 0.0, 44.8]], "symbols": "Zn S Zn S Zn S Zn S Zn S Zn S Zn S Zn S Zn S Zn S Zn S Zn S Zn S Zn S Zn S Zn S Zn S Zn S Zn S Zn S Zn S Zn S Zn S Zn S Zn S Zn S Zn S Zn S Zn S Zn S Zn S Zn S Zn S Zn S Zn S Zn S Zn S Zn S Zn S Zn S Te Cu Sn Te Cu Te Te Cu Sn Te Cu Te Te Cu Sn Te Cu Te Te Cu Sn Te Cu Te Te Cu Sn Te Cu Te Te Cu Sn Te Cu Te", "substrate_atoms": 80, "positions_from_the_learned_potential_A": [[1.9, 3.07, 7.68], [3.8, 4.12, 7.12], [0.0, 10.74, 9.06], [1.9, 1.34, 9.16], [1.9, 2.7, 11.07], [0.0, 4.05, 11.02], [3.8, 5.37, 12.94], [1.9, 1.34, 12.94], [1.9, 2.69, 14.84], [3.8, 4.03, 14.84], [0.0, 0.0, 16.73], [1.9, 1.34, 16.73], [1.9, 2.69, 18.63], [0.0, 4.03, 18.63], [7.57, 10.7, 20.57], [1.88, 1.3, 20.49], [1.96, 2.7, 22.31], [0.04, 3.98, 22.35], [0.05, 0.22, 24.33], [2.01, 1.47, 24.23], [1.9, 8.44, 7.68], [3.8, 9.49, 7.12], [0.0, 5.37, 9.06], [1.9, 6.71, 9.16], [1.9, 8.07, 11.07], [0.0, 9.42, 11.02], [3.8, 10.74, 12.94], [1.9, 6.71, 12.94], [1.9, 8.06, 14.84], [3.8, 9.4, 14.84], [0.0, 5.37, 16.73], [1.9, 6.71, 16.73], [1.9, 8.06, 18.63], [0.0, 9.4, 18.63], [0.02, 5.39, 20.49], [1.9, 6.76, 20.6], [1.85, 8.06, 22.58], [7.57, 9.43, 22.54], [7.58, 5.64, 23.86], [1.79, 6.79, 24.6], [5.69, 3.07, 7.68], [7.59, 4.12, 7.12], [3.8, 10.74, 9.06], [5.7, 1.34, 9.16], [5.7, 2.7, 11.07], [3.8, 4.05, 11.02], [0.0, 5.37, 12.94], [5.7, 1.34, 12.94], [5.7, 2.69, 14.84], [0.0, 4.03, 14.84], [3.8, 0.0, 16.73], [5.7, 1.34, 16.73], [5.7, 2.69, 18.63], [3.8, 4.03, 18.63], [3.8, 10.73, 20.51], [5.69, 1.35, 20.56], [5.7, 2.68, 22.51], [3.8, 4.05, 22.42], [3.93, 0.35, 23.85], [5.74, 1.48, 24.48], [5.69, 8.44, 7.68], [7.59, 9.49, 7.12], [3.8, 5.37, 9.06], [5.7, 6.71, 9.16], [5.7, 8.07, 11.07], [3.8, 9.42, 11.02], [0.0, 10.74, 12.94], [5.7, 6.71, 12.94], [5.7, 8.06, 14.84], [0.0, 9.4, 14.84], [3.8, 5.37, 16.73], [5.7, 6.71, 16.73], [5.7, 8.06, 18.63], [3.8, 9.4, 18.63], [3.8, 5.39, 20.53], [5.71, 6.72, 20.49], [5.69, 8.06, 22.38], [3.78, 9.36, 22.42], [3.62, 5.33, 24.37], [5.57, 6.56, 24.09], [4.8, 0.05, 37.68], [6.9, 1.25, 36.96], [3.63, 0.87, 35.34], [3.4, 3.72, 35.31], [2.22, 4.54, 33.15], [4.9, 10.7, 33.02], [3.66, 3.53, 31.24], [3.5, 0.94, 31.06], [7.23, 0.76, 28.99], [4.43, 0.28, 28.71], [2.8, 1.4, 26.53], [1.0, 10.36, 26.84], [7.33, 3.63, 37.68], [1.84, 4.83, 36.96], [6.16, 4.45, 35.34], [5.93, 7.3, 35.31], [4.75, 8.12, 33.15], [7.44, 3.54, 33.02], [6.21, 7.08, 31.36], [6.04, 4.52, 31.09], [2.45, 4.55, 28.97], [7.33, 3.64, 28.98], [5.84, 4.96, 27.48], [3.77, 3.76, 26.63], [2.26, 7.21, 37.68], [4.37, 8.41, 36.96], [1.1, 8.03, 35.34], [0.86, 0.14, 35.31], [7.28, 0.96, 33.15], [2.37, 7.12, 33.02], [1.08, 10.7, 31.23], [0.95, 8.13, 31.13], [4.9, 8.21, 29.17], [2.14, 7.35, 28.93], [1.03, 7.72, 26.62], [6.06, 7.36, 26.85]], "relaxed_positions_A": [[1.9, 3.07, 7.68], [3.8, 4.12, 7.12], [0.0, 10.74, 9.06], [1.9, 1.34, 9.16], [1.9, 2.7, 11.07], [0.0, 4.05, 11.02], [3.8, 5.37, 12.94], [1.9, 1.34, 12.94], [1.9, 2.69, 14.84], [3.8, 4.03, 14.84], [0.0, 0.0, 16.73], [1.9, 1.34, 16.73], [1.9, 2.69, 18.63], [0.0, 4.03, 18.63], [7.57, 10.71, 20.58], [1.89, 1.29, 20.48], [1.98, 2.69, 22.31], [0.05, 3.96, 22.34], [0.05, 0.2, 24.35], [2.01, 1.45, 24.22], [1.9, 8.44, 7.68], [3.8, 9.49, 7.12], [0.0, 5.37, 9.06], [1.9, 6.71, 9.16], [1.9, 8.07, 11.07], [0.0, 9.42, 11.02], [3.8, 10.74, 12.94], [1.9, 6.71, 12.94], [1.9, 8.06, 14.84], [3.8, 9.4, 14.84], [0.0, 5.37, 16.73], [1.9, 6.71, 16.73], [1.9, 8.06, 18.63], [0.0, 9.4, 18.63], [0.02, 5.39, 20.5], [1.9, 6.76, 20.6], [1.86, 8.06, 22.58], [7.57, 9.42, 22.54], [7.61, 5.62, 23.86], [1.8, 6.8, 24.6], [5.69, 3.07, 7.68], [7.59, 4.12, 7.12], [3.8, 10.74, 9.06], [5.7, 1.34, 9.16], [5.7, 2.7, 11.07], [3.8, 4.05, 11.02], [0.0, 5.37, 12.94], [5.7, 1.34, 12.94], [5.7, 2.69, 14.84], [0.0, 4.03, 14.84], [3.8, 0.0, 16.73], [5.7, 1.34, 16.73], [5.7, 2.69, 18.63], [3.8, 4.03, 18.63], [3.8, 10.73, 20.51], [5.69, 1.35, 20.56], [5.7, 2.68, 22.51], [3.8, 4.05, 22.42], [3.95, 0.35, 23.87], [5.76, 1.48, 24.49], [5.69, 8.44, 7.68], [7.59, 9.49, 7.12], [3.8, 5.37, 9.06], [5.7, 6.71, 9.16], [5.7, 8.07, 11.07], [3.8, 9.42, 11.02], [0.0, 10.74, 12.94], [5.7, 6.71, 12.94], [5.7, 8.06, 14.84], [0.0, 9.4, 14.84], [3.8, 5.37, 16.73], [5.7, 6.71, 16.73], [5.7, 8.06, 18.63], [3.8, 9.4, 18.63], [3.81, 5.4, 20.53], [5.71, 6.72, 20.48], [5.7, 8.05, 22.4], [3.8, 9.36, 22.43], [3.63, 5.34, 24.37], [5.6, 6.52, 24.07], [4.79, 0.07, 37.69], [6.9, 1.27, 36.96], [3.63, 0.89, 35.34], [3.39, 3.74, 35.31], [2.21, 4.56, 33.15], [4.9, 10.72, 33.03], [3.66, 3.55, 31.26], [3.5, 0.96, 31.07], [7.26, 0.79, 29.0], [4.46, 0.28, 28.78], [2.74, 1.44, 26.47], [1.03, 10.35, 26.86], [7.32, 3.65, 37.69], [1.84, 4.85, 36.96], [6.16, 4.47, 35.34], [5.92, 7.32, 35.31], [4.75, 8.14, 33.15], [7.43, 3.56, 33.03], [6.22, 7.09, 31.39], [6.04, 4.53, 31.1], [2.44, 4.56, 28.98], [7.3, 3.69, 28.97], [5.8, 4.98, 27.47], [3.75, 3.76, 26.62], [2.26, 7.23, 37.69], [4.37, 8.43, 36.96], [1.1, 8.05, 35.34], [0.86, 0.16, 35.31], [7.28, 0.98, 33.15], [2.37, 7.14, 33.03], [1.1, 10.73, 31.26], [0.96, 8.16, 31.13], [4.91, 8.19, 29.21], [2.12, 7.35, 28.94], [1.01, 7.68, 26.63], [6.03, 7.4, 26.86]], "largest_force_eV_per_A": 0.06}, "notes_on_the_results": {"warnings": ["Cu₂SnTe₃ has few states at its Fermi level, which its faces, strain or doping can therefore move, and it's calculated without spin–orbit coupling."]}, "run_times": ["structure search with the learned potential PET-MAD and D3 (116 atoms): 197 s on 16 vCPUs (AMD EPYC).", "r²SCAN+rVV10 potentials and edges of a bulk crystal in our DFT code (2 atoms): 4 s on 16 vCPUs (AMD EPYC).", "HSE06 band edges of a bulk crystal in our DFT code (2 atoms): 9 s on 16 vCPUs (Intel Xeon).", "r²SCAN+rVV10 relaxation of a slab in our DFT code, 3 runs (36 to 116 atoms): 28 to 166 s each on 16 vCPUs (AMD EPYC).", "r²SCAN+rVV10 single point of a slab in our DFT code (116 atoms): 468 s on 60 vCPUs (Intel Xeon).", "r²SCAN+rVV10 single point of a slab in our DFT code, 2 runs (36 to 80 atoms): 120 to 234 s each on 16 vCPUs (AMD EPYC)."]}